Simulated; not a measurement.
{"what": "One Ar atom of 50 eV hits hydroxylated monoclinic HfO₂(001), with 7.6 bridging OH per nm², after adding 7.6 HF per nm², along the normal, as an ion from a plasma would", "aimed_at": "a point 0.1 Å from the highest Hf atom", "series": "Other records change one of the energy, the projectile, the angle, the aim and the surface.", "method": "Born–Oppenheimer dynamics on r²SCAN forces from plane-wave PAW DFT in VASP, at a cutoff of 400 eV, with the PAW files H_GW, O_GW_new, Hf_sv_GW, F_GW_new and Ar_GW, the Γ point, Gaussian smearing of 0.08 eV and no dipole correction. Our script moved the atoms by velocity Verlet, with a varying time step. The slab was relaxed in r²SCAN, to forces of 0.03 eV/Å, and starts at rest, with no thermal or zero-point motion. The Ar arrives as a neutral atom with 50 eV far from the surface, and stands for an ion that has been neutralised on its way in. The atoms at the slab's back are on weak springs, with friction and a mass of at least 16 daltons, so that they take up the shock as a deep solid would. Atoms over 4.1 Å to the side of the first contact have a weaker friction, which takes up what would have spread sideways, unless the projectile has touched them or they're off their sites. Spin-polarised states are tried as atoms come loose. They're also tried every 70 steps while a bond is broken. From 126 fs on, up to 32 more trials come every four steps while a recoil of B, C, N, O, S, Se, Mo or W that has been torn from its bonds has no moment, or has come back with a high spin (when a lower one is tried), and up to 20 of them every ten steps while a bond is broken and there's no spin. A torn recoil counts as loose. If a trial's state is lower, and the atom or group that gains the moment is loose, that gets the difference back as motion, having been pulled back by too high a state. Otherwise the difference is lost. Whatever comes clear of the slab is taken out of the cell, and its energy is corrected for the rest of its way by calculating it and the slab apart. The run ends 60 fs after the last atom had 1 eV or was on its way out, or at a limit of time or steps. It goes on for up to 510 fs after the hardest collision while a halogen, or a projectile heavier than He, is driven in and most of the energy is potential, since it may then rebound. If a bond has changed, an atom other than H is over 2 Å from its place, or the slab has gained or lost an atom, it's then relaxed with its back held, which is a sudden quench. In the energy's account and the table of steps, what can't get away counts as it was when taken out.", "surface": "The slab was cut from the bulk crystal, with 4 trilayers, of which the lowest is held. Water was split on it, at places that were sought with the learned potential PET-MAD and ranked in r²SCAN+rVV10. Its back has the same ending, which is held too. The modified layer is the lowest of 19,256 structures that a search on learned potentials tried, of which r²SCAN+rVV10 in our DFT code relaxed and ranked the best. It needn't be the form that a plasma leaves. The cell is Hf₃₂O₇₂F₈H₂₄, over 106 Å², and 11.8 Å thick. Here only 32 atoms count as its back, and the rest are free. Before the impact, as judged by distance, 8 of the cell's 8 F atoms are already bonded to the host.", "known_errors": "This is one trajectory, and no yield or mean. The first collision changes smoothly with the aim and the energy, but what leaves and what damage stays can change wholly with a shift of a few tenths of an Å, as a real surface's vibrations would bring. The surface is undamaged, where one under a plasma is soon disordered. The electrons stay in their ground state, so an ion's neutralisation energy and any heating of the electrons are left out. Along the part of its path that lies no more than 1 Å outside the slab, Lindhard and Scharff's formula puts the projectile's loss to them at 1.6 eV (3% of its energy), which is only a rough guide for so slow an atom, and ignores the slab's gap, which should lessen it. The usual cells' sizes and frictions were tested with the learned potential NEP89 and a ZBL repulsion, on 780 impacts of Ar at 25 to 75 eV on 13 surfaces, against cells of about 800 to 1,500 atoms, which for the amorphous ones were wider but no deeper. The projectile's fate was the same in 97%, and the energy that it kept differed by a mean 0.4% of the impact's. Where either cell lost an atom off its top, both lost as many in about 70%. The counts of broken bonds differed by 28% of their mean. This sort of impact hasn't been checked against measurements.", "doubts": ["Some of these results are doubtful; see the notes after them."], "depths": "Depths count down from the host's top, which is the highest atom of its own elements in the slab at rest, outside any loose molecule, and are negative above that. Bonds are judged by distance.", "first_atoms_near_the_line_of_flight_in_r²SCAN": [{"atom": "F", "depth_Å": -0.04, "off_the_line_by_Å": 0.7, "bonded_to": "1 Hf", "its_shortest_bond_Å": 1.67, "Bader_charge_e": -0.77}, {"atom": "H", "depth_Å": -0.01, "off_the_line_by_Å": 1.99, "bonded_to": "1 O", "its_shortest_bond_Å": 0.97, "Bader_charge_e": 0.71}, {"atom": "O", "depth_Å": 0.77, "off_the_line_by_Å": 1.94, "bonded_to": "2 Hf and 1 H", "its_shortest_bond_Å": 0.97, "Bader_charge_e": -1.35}, {"atom": "Hf", "depth_Å": 1.86, "off_the_line_by_Å": 0.1, "bonded_to": "6 O and 1 F", "its_shortest_bond_Å": 2.06, "Bader_charge_e": 2.68}], "outcome_in_r²SCAN": "The Ar is reflected, and keeps 7.03 eV (14.1% of its energy). Knocked off the top: HF and H₂O. Knocked clear, but too slow to get away: H₂O. Once relaxed, atoms of the slab that have moved by over 1 Å: 1 F and 1 H (the deepest began level with the host's top). The furthest move is 1.76 Å. Bonds between its remaining atoms that are broken: 1 Hf–F. New ones: none. Still in the cell, but no longer within a bond's length of the slab: F.", "the_trajectory_in_r²SCAN": {"fs": 386, "steps": 400, "the_projectile's_greatest_depth_Å": 0.25, "its_closest_approaches_Å": {"F": 1.42, "H": 1.89, "Hf": 1.79, "O": 1.83}, "what_came_clear": [{"what": "Ar", "through": "the top", "clear_after_fs": 134, "kinetic_energy_far_away_eV": 7.03, "degrees_from_the_normal": 24, "turned_by_degrees": 156, "cost_of_the_rest_of_its_way_when_taken_out_eV": 0.0}, {"what": "HF", "through": "the top", "clear_after_fs": 134, "from_depths_Å": [1.3, 0.0], "kinetic_energy_far_away_eV": 4.24, "degrees_from_the_normal": 23, "cost_of_the_rest_of_its_way_when_taken_out_eV": 0.0, "kinetic_energy_of_spinning_and_vibrating_then_eV": 0.19}, {"what": "H₂O", "through": "the top", "clear_after_fs": 177, "from_depths_Å": [0.1, -0.1, -0.1], "kinetic_energy_far_away_eV": 0.33, "degrees_from_the_normal": 43, "cost_of_the_rest_of_its_way_when_taken_out_eV": 0.08, "kinetic_energy_of_spinning_and_vibrating_then_eV": 0.1}, {"what": "H₂O", "through": "the top", "clear_after_fs": 353, "from_depths_Å": [0.0, 0.1, -0.2], "lacks_along_the_normal_to_get_away_eV": 0.07, "kinetic_energy_sideways_eV": 0.03, "cost_of_the_rest_of_its_way_when_taken_out_eV": 0.13, "kinetic_energy_of_spinning_and_vibrating_then_eV": 0.48}], "greatest_kinetic_energy_of_one_of_the_slab's_atoms_eV": {"O": {"in_the_trajectory": 4.64, "from_a_head-on_collision_of_two_free_atoms": 40.84}, "Hf": {"in_the_trajectory": 5.29, "from_a_head-on_collision_of_two_free_atoms": 29.89}, "H": {"in_the_trajectory": 0.8, "from_a_head-on_collision_of_two_free_atoms": 4.8}, "F": {"in_the_trajectory": 21.16, "from_a_head-on_collision_of_two_free_atoms": 43.68}}, "where_the_energy_is_at_the_end_eV": {"the_motion_of_all_that_left": 12.45, "the_motion_of_all_that_stayed": 10.05, "potential_energy": 17.23, "taken_up_by_friction": 11.67, "lost_by_the_total's_error": -1.39}, "some_steps": {"columns": ["fs", "the projectile's depth, Å", "its kinetic energy, eV", "its nearest atom, Å", "the slab's kinetic energy, eV", "the potential energy, eV"], "rows": [[0.8, -3.19, 50.02, "F 3.23", 0.0, -0.02], [5.0, -2.54, 49.88, "F 2.60", 0.0, 0.11], [9.2, -1.89, 48.2, "F 2.00", 0.04, 1.74], [13.4, -1.27, 38.79, "F 1.52", 1.64, 9.57], [16.1, -0.93, 29.03, "F 1.42", 7.07, 13.93], [19.1, -0.62, 21.69, "F 1.57", 16.51, 11.75], [26.4, -0.03, 11.44, "O 1.86", 20.17, 18.36], [41.7, 0.14, 3.88, "Hf 2.16", 25.63, 20.39], [66.4, -0.84, 5.51, "H 2.28", 20.81, 23.11], [91.0, -2.02, 6.55, "H 2.35", 19.83, 22.54], [112.7, -3.16, 7.0, "F 3.26", 19.72, 21.66], [134.3, -4.31, 7.03, "F 3.15", 18.52, 22.16], [174.6, null, null, null, 14.02, 20.88], [376.8, null, null, null, 10.03, 17.53]]}}, "the_hardest_collision": {"about": "The step with the greatest force on the projectile, before anything had left. Its potential energy counts from the slab at rest and the projectile far away, and is a single point in each method on r²SCAN's structures.", "fs": 16.1, "depth_Å": -0.93, "nearest_atom": "F", "distance_Å": 1.42, "r²SCAN_force_eV_per_Å": 39.6, "the_projectile's_kinetic_energy_eV": 29.03, "potential_energy_eV": {"r²SCAN": 13.93, "r²SCAN+rVV10": 13.76, "PBEsol": 13.21, "RPBE": 14.38}, "the_methods'_spread": "1.17 eV, which is 2% of the impact's energy"}, "afterwards": {"about": "The slab was relaxed in r²SCAN to forces of 0.04 eV/Å, which can leave a few tenths of an eV of strain. The lasting energy is that of this slab, and of each atom or group that was taken out, relaxed and at rest, over the untouched slab's and the free projectile's. The other methods' are single points on r²SCAN's structures.", "lasting_energy_eV (negative is downhill)": {"r²SCAN+rVV10": 5.27, "PBEsol": 4.41, "RPBE": 1.9}, "methods_on_its_sign": "they agree", "starting_places_with_no_like_atom_within_1_Å": "2 O, 2 F and 6 H", "the_furthest_moves_of_over_1_Å": ["F from -4.54 0.44 0.04 to -2.94 0.13 0.69", "H from 3.43 1.11 0.01 to 4.26 1.85 -0.24"]}, "starting_structure": {"about": "36 atoms at and beneath the first contact, relaxed in r²SCAN. All places are in Cartesian Å, with x and y from the aim, and z from the host's top. The line of flight crosses x = y = 0 at z = -1.86.", "cell": [[10.179, 0.0, 0.0], [0.0, 10.368, 0.0], [0.0, 0.0, 25.8]], "r²SCAN_gap_on_these_k-points_eV": 4.79, "atoms": ["H 1.56 -3.60 0.22", "H -1.26 -1.66 0.13", "H 3.83 -1.66 0.13", "H 1.32 3.60 0.10", "H -1.27 3.62 0.06", "H 1.17 1.99 0.06", "H -3.92 1.99 0.06", "F 0.55 0.44 0.04", "F -4.54 0.44 0.04", "H -1.65 1.11 0.01", "H 3.43 1.11 0.01", "O 1.77 -2.66 0.00", "O -3.32 -2.66 0.00", "O 1.79 2.75 -0.09", "O -3.30 2.75 -0.09", "H 0.88 -2.26 -0.15", "O -0.89 -1.73 -0.77", "O 4.20 -1.73 -0.77", "O -0.95 3.49 -0.85", "O -1.75 0.90 -0.93", "O 3.34 0.90 -0.93", "F -1.55 -4.24 -0.93", "H 2.30 -0.28 -1.32", "H -2.79 -0.28 -1.32", "Hf -0.09 -0.03 -1.86", "O 1.80 -0.88 -1.95", "O -3.29 -0.88 -1.95", "Hf -2.30 -2.69 -2.18", "Hf 2.79 -2.69 -2.18", "Hf -2.30 2.51 -2.23", "Hf 2.79 2.51 -2.23", "O 1.00 -3.60 -2.43", "O 0.98 1.62 -2.45", "O -0.71 -1.51 -3.23", "O -1.28 0.99 -3.40", "Hf 0.32 2.11 -4.43"]}, "notes_on_the_results": {"doubts": ["The total energy rose by up to 1.41 eV (3% of the impact's energy).", "The run reached its limit of steps at 386 fs, while an atom was still fast or loose or might rebound, so more might yet have happened.", "The H₂O that was too slow to get away was taken out all the same, so the slab afterwards lacks it."]}, "run_times": ["r²SCAN relaxation in VASP (136 atoms): 2,031 s on 32 vCPUs (Intel Xeon).", "single points of a free atom or molecule in VASP, in several spin states (r²SCAN), 5 runs (1 to 3 atoms): 32 to 137 s each on 16 vCPUs (AMD EPYC, Intel Xeon).", "a leg of a r²SCAN trajectory in VASP, 6 runs (137 atoms): 6,051 to 7,519 s each on 32 vCPUs (AMD EPYC, Intel Xeon).", "single points in VASP (r²SCAN, r²SCAN+rVV10, PBEsol, RPBE), 3 runs (128 to 137 atoms): 343 to 483 s each on 32 vCPUs (AMD EPYC, Intel Xeon).", "single points of a free atom or molecule in VASP, in several spin states (r²SCAN, r²SCAN+rVV10, PBEsol, RPBE), 4 runs (1 to 3 atoms): 54 to 80 s each on 16 vCPUs (AMD EPYC, Intel Xeon).", "r²SCAN relaxation in VASP, after an impact, 2 runs (128 atoms): 2,419 to 3,870 s each on 32 vCPUs (AMD EPYC).", "r²SCAN relaxation in VASP, after an impact, 3 runs (2 to 3 atoms): 95 to 133 s each on 4 vCPUs (AMD EPYC).", "r²SCAN single point in VASP, with Bader's charges by critic2 (136 atoms): 274 s on 32 vCPUs (AMD EPYC)."]}